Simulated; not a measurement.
{"formula": "CaLaAg", "space_group": "P-62m", "property": "orbital make-up of the electronic states", "method": {"name": "r²SCAN, with Löwdin's projections of the states", "program": "our DFT code", "known_error": "In our tests on 61 crystals, our DFT code and VASP agreed within 0.05 eV on a centre and 1 point on a share nine times in ten, but another choice of orbitals often changes a share by 10 to 60% of itself, and typically moves a centre by 0.1 eV, or by 0.3 for an early metal's d and 0.7 for a metal's p."}, "notes": ["Our DFT code projects the states on free atoms' orbitals, made orthogonal by Löwdin's method, and our own script averages over energy, so counts and shares are approximate.", "A shell's centre is the mean energy of the middle 80% of its filled states, over all its element's atoms, and its marks are the means around their 10% and 90% points. Its count includes its share of the bonds, so a formally empty shell has one too.", "Energies are from the Fermi level, and states are counted down to −12 eV, or −17 for La 5d. A shell may have gaps between its marks, so its centre is a mean and needn't be a level. Weight in a distant band can pull a mark far out, and the centre too.", "Densities of states are of both spins, and are converged to about 5%, except beside narrow peaks and in dips. Those at the Fermi level are averaged over about 0.1 eV, so beside a steep edge they take in its tail.", "The rest of the states lies in shells that aren't named, such as most elements' outer s, or in no orbital, as between the atoms. Most metals' empty p shells aren't projected on, so their neighbours' counts and shares take in part of that weight.", "The empty d shell of Ca is projected on for the shares, and not for the counts.", "The d shells of Ca and La are wide enough to take in part of the neighbours' states, so their weight in the filled states and at the Fermi level can be too high.", "The f shell of La is empty in the free atom, so its count is mixed in from other states, and its weight in the filled states and at the Fermi level depends much on the projection.", "The remaining notes are on the crystal's structure and ground state.", "r²SCAN can give a metal moments that are too large, or that the real one lacks, and can choose the wrong order."], "caution": "The crystal's structure or ground state is in some doubt; see the notes after the results.", "values": {"filled_shells": {"La 5d": {"electrons_per_atom": 2.5, "centre_eV": -1.07, "lower_mark_eV": -3.6, "upper_mark_eV": -0.1}, "La 4f": {"electrons_per_atom": 0.1, "centre_eV": -0.94, "lower_mark_eV": -4.4, "upper_mark_eV": -0.1}, "Ag 4d": {"electrons_per_atom": 9.8, "centre_eV": -5.02, "lower_mark_eV": -5.3, "upper_mark_eV": -4.8}}, "states_at_the_fermi_level_per_eV_per_atom": 1.02, "mean_states_per_eV_per_atom_in_ranges_from_the_fermi_level": {"−1.5 to 0 eV": 0.73, "−0.3 to 0 eV": 1.0, "0 to 0.3 eV": 1.13, "0 to 1.5 eV": 1.48}, "shares_at_the_fermi_level_percent": {"La 5d": 57, "Ca 3d": 17, "La 4f": 5, "Ag 4d": 1, "the rest": 20}, "states_at_the_fermi_level_per_eV_per_atom_of_its_element": {"Ca 3d": 0.51, "La 5d": 1.75, "La 4f": 0.15, "Ag 4d": 0.031}}, "structure": {"cell": {"a": 8.772, "c": 4.212}, "sites": [["Ca", "3f", 0.2527, 0, 0], ["La", "3g", 0.5972, 0, 0.5], ["Ag", "1b", 0, 0, 0.5], ["Ag", "2c", "1/3", "2/3", 0]], "relaxed_in": "r²SCAN", "starting_structure": "a guess, made by putting other elements into another crystal's structure, and relaxing or resizing it with learned potentials"}, "ground_state": {"method": "r²SCAN", "program": "our DFT code", "energy_above_hull_meV_per_atom": 85, "magnetic_order": "ferromagnetic", "kind_of_order_is_decided_in_this_method": false}, "notes_on_the_results": {"notes": ["Within 1.5 eV of the Fermi level the density of states, per eV and atom and averaged over about 0.1 eV, is highest (3.88) at the upper end of that range. Within 1.5 eV of the Fermi level it is lowest (0.50) at −0.85 eV.", "The remaining notes are on the crystal's structure and ground state.", "The magnetic order is undecided, since the lowest states are too close to rank with confidence."]}, "run_times": {"this_property": ["Our DFT code, r²SCAN single point with density of states, 2 runs (9 atoms, 225 k-points, 1,296-point k-mesh for the density of states, spin-polarised): 1.8 to 2.5 min each on 16 vCPUs (Intel Xeon).", "Of these, the runs added for the analysis of the shells (methods run: r²SCAN) used 40 vCPU-minutes.", "Of these, the runs added for the analysis of the Fermi level (methods run: r²SCAN) used 29 vCPU-minutes.", "A calculation may also rest on runs that weren't added for it."]}}